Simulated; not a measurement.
{"material": "Pm-3m Sc₃InN(110) on Fd-3m La₂Hf₂O₇(110)", "family": "metals on semiconductors and insulators", "design": {"substrate": "La2Hf2O7", "film": "Sc3InN", "fit": 1}, "method": "One abrupt interface between two stoichiometric slabs in vacuum, at 0 K, with the film strained to the substrate. Indices are on the axes of each space group's standard setting. Each crystal was relaxed beforehand in r²SCAN+rVV10 in VASP. The learned potential PET-MAD ranked its faces and endings, and with D3 chose the arrangement, and but for magnetic metals and some other magnets set the film's thinning and inner displacements and each slab's far face, which DFT holds as they are. r²SCAN+rVV10 in our DFT code (PAW, 480 eV, dipole correction) relaxed up to 6 Å on each side of the interface, and the same atoms of each slab alone, for up to three pairs of endings. The values are those of the pair with the highest work of separation less the cost of its two cuts, which is the potential's less what the bare slabs gain in DFT. Band edges are those of the unstrained bulk crystals in HSE06, plus any spin–orbit shift from r²SCAN in VASP, lined up by the atoms' potentials in each slab's middle, and followed to the interface along any field there.", "check_against_measurements": {"summary": "The barriers were compared with published measurements on 249 pairs, whatever face was measured and with a pair's two barriers related by its measured gap, and were 0.45 eV off for electrons and 0.53 for holes (root mean square), with the largest misses on wide gaps. Their differences between two substrates under one metal beat predicting none, though for electrons only narrowly without the gaps of over 5 eV, but those between two metals on one substrate didn't: they were 0.44 eV off against 0.38, though 70% of those measured at 0.2 eV or more had the right sign. The works were compared with those of 62 pairs, mostly from liquid drops on ceramics or glass and then raised by 28% (the median by which the solid metals' calculated surface energies exceed their liquids' measured surface tensions), and were 0.76 J/m² too high on average, most of all on nitrides, SiC and diamond, and their differences were worse than predicting none (1.04 against 0.54 J/m²). The dipole is unchecked. Where two metals' barriers were calculated to differ by 0.65 eV or more, the measured difference was typically a third of that, so a ranking of metals is the calculation's, and may not hold in real contacts. The 25 electron barriers that were calculated at 0.6 eV or less, with 1.5 eV or more for holes, were 0.5 eV too low on average. About a fifth of the library was added after this comparison: most of its magnets, ordered alloys and semimetals, every crystal of over 24 atoms, and those with Pr, Nd or a noble gas. Eleven electron barriers with those metals, seven of them Cr's, were then 0.77 eV off, or 0.43 without Cr on BN, which was 2.2 eV too low. Three more were stopped unfinished.", "properties": {"electron barrier": {"bar": "missed, with an error in a change of substrate of 0.63 eV, against a bar of 0.40 and 1.31 for predicting no change", "least_change_taken_as_resolved": "0.65 eV"}, "hole barrier": {"bar": "missed, with an error in a change of substrate of 0.80 eV, against a bar of 0.40 and 1.71 for predicting no change", "least_change_taken_as_resolved": "0.8 eV"}}, "failed": {"a barrier's change between two metals on one substrate": "an error of 0.44 eV, against a bar of 0.40 and 0.38 for predicting no change", "work of separation": "an error in a change of 1.04 J/m², against a bar of 0.45 and 0.54 for predicting no change"}}, "known_limit": "Against measurements of liquid metals on crystals with a gap, this method's works of separation did worse than predicting no change. They are those of ideal, clean faces, and can be many times the measured ones, above all on diamond, SiC and nitrides. Our DFT code often warns that a k-mesh, which is shifted off Γ, lacks the crystal's symmetry. For 107 bulk crystals with that warning, the HSE06 gaps were within 0.1 eV of VASP's. Its effect on the slabs is untested.", "warnings": ["Nothing tests how far the two crystals would react in time, or whether this interface could be grown. Other faces, endings or oxygen contents can give very different values."], "caution": "Some of these results are doubtful; see the notes after them.", "substrate": {"formula": "La2Hf2O7", "space_group": "Fd-3m", "lattice_lengths_A": [10.736, 10.736, 10.736], "face": "(110)", "cells_in_the_ending": 1, "outer_planes_before_relaxing": "O₂, LaHf at 0.3 Å, O₂ at 0.7 Å, La₂Hf₂O₆ at 2.2 Å (the cut goes through a plane of O₄, and leaves it partly filled, with O₂)", "on_the_relaxed_bare_face": "each element's outermost atom lies at a depth of 0.0 Å for O, 0.2 Å for La and 0.3 Å for Hf", "hse06_gap_eV": 5.9, "r2scan_rvv10_gap_without_spin_orbit_coupling_eV": 4.76, "spin_orbit_coupling_included": true, "bare_ionisation_energy_eV": 6.66, "bare_electron_affinity_eV": 0.76}, "film": {"formula": "Sc3InN", "space_group": "Pm-3m", "lattice_lengths_A": [4.453, 4.453, 4.453], "face": "(110)", "cells_in_the_ending": 1, "outer_planes_before_relaxing": "Sc, ScInN at 1.6 Å (the cut goes through a plane of Sc₂, and leaves it partly filled, with Sc)", "on_the_relaxed_bare_face": "each element's outermost atom lies at a depth of 0.0 Å for Sc, 1.4 Å for N and 1.4 Å for In", "note": "The lattice lengths are the unstrained crystal's, and the bare levels the strained film's.", "bare_work_function_eV": 2.91}, "fit": "3 cells of Sc₃InN(110) on 1 of La₂Hf₂O₇(110), with [1-11] along [1-10], in 81.5 Å² and 170 atoms; the film is strained by −1.6% and −1.6% in the plane and +1.0% along its normal", "values": {"electron_barrier_eV": 1.17, "hole_barrier_eV": 4.74, "work_of_separation_J_per_m2": 1.32, "shortest_distance_across_A": 1.93, "interface_dipole_eV": 0.99}, "standard_errors": {}, "definitions": {"electron_barrier_eV": "The substrate's conduction edge less the Fermi level.", "hole_barrier_eV": "The Fermi level less the substrate's valence edge.", "work_of_separation_J_per_m2": "The energy to part the interface into two relaxed slabs, with the film still strained.", "shortest_distance_across_A": "The shortest distance between an atom of the substrate and one of the film.", "interface_dipole_eV": "How far joining raises the film's levels against the substrate's, from where a common vacuum level puts them."}, "search": ["the learned potential PET-MAD, with D3's dispersion, relaxed 32 placings, and has a work of separation of 1.38 J/m² for this one", "La₂Hf₂O₇ ends, before relaxing and in one cell of its face, in O₂, LaHf at 0.3 Å, O₂ at 0.7 Å, La₂Hf₂O₆ at 2.2 Å (the cut goes through a plane of O₄, and leaves it partly filled, with O₂)", "Sc₃InN ends, before relaxing and in one cell of its face, in Sc, ScInN at 1.6 Å (the cut goes through a plane of Sc₂, and leaves it partly filled, with Sc)"], "other_endings": [], "bonding": "shortest distance across 1.93 Å (Sc–O, the film's atom first); contacts within 1.17 times their covalent radii and 0.7 Å of both atoms' shortest: Sc–O 8.6 per nm² at 1.93–2.72 Å, N–La 1.2 per nm² at 2.62 Å, In–Hf 1.2 per nm² at 2.95 Å", "structure": {"cell_A": [[7.592, 0.0, 0.0], [0.0, 10.736, 0.0], [0.0, 0.0, 46.08]], "symbols": "O O La Hf O O La La Hf Hf O O O O O O O O O O La La Hf Hf O O O O La La Hf Hf O O O O O O O O O O La La Hf Hf O O O O La La Hf Hf O O O O O O O O O O La La Hf Hf O O O O La La Hf Hf O O O O O O O O O O La La Hf Hf O O O O La La Hf Hf O O O O O O O O La Hf O O Sc Sc In N Sc Sc Sc In N Sc Sc Sc In N Sc Sc Sc In N Sc Sc Sc In N Sc Sc Sc In N Sc Sc Sc In N Sc Sc Sc In N Sc Sc Sc In N Sc Sc Sc In N Sc Sc Sc In N Sc Sc Sc In N Sc", "substrate_atoms": 110, "positions_from_the_learned_potential_A": [[5.9, 8.11, 6.79], [1.69, 8.11, 6.78], [3.79, 9.57, 6.99], [7.59, 9.23, 7.13], [1.48, 0.01, 7.34], [6.12, 0.01, 7.34], [1.92, 6.7, 8.76], [5.67, 6.7, 8.75], [1.8, 1.2, 8.95], [5.79, 1.2, 8.95], [3.79, 8.3, 8.81], [0.0, 5.51, 8.89], [0.0, 2.12, 8.88], [3.8, 0.72, 8.62], [0.0, 8.55, 8.94], [3.8, 5.18, 8.86], [1.58, 10.7, 10.45], [2.26, 2.7, 10.31], [5.34, 2.7, 10.31], [6.01, 10.7, 10.45], [7.59, 4.04, 10.61], [3.8, 9.26, 10.85], [7.59, 9.32, 10.84], [3.79, 4.1, 10.64], [6.01, 8.07, 11.12], [5.35, 5.36, 11.13], [2.24, 5.36, 11.13], [1.58, 8.07, 11.12], [5.69, 1.34, 12.66], [1.9, 1.34, 12.66], [5.69, 6.71, 12.66], [1.9, 6.71, 12.66], [7.59, 2.68, 12.66], [3.8, 10.74, 12.66], [3.8, 7.57, 12.66], [0.0, 5.85, 12.66], [3.8, 3.16, 12.66], [0.0, 10.26, 12.66], [5.35, 5.37, 14.21], [6.03, 8.05, 14.21], [1.56, 8.05, 14.21], [2.24, 5.37, 14.21], [3.8, 9.39, 14.55], [0.0, 4.03, 14.55], [3.8, 4.03, 14.55], [0.0, 9.39, 14.55], [2.24, 2.68, 14.89], [1.56, 10.74, 14.89], [6.03, 10.74, 14.89], [5.35, 2.68, 14.89], [1.9, 6.71, 16.45], [5.69, 6.71, 16.45], [1.9, 1.34, 16.45], [5.69, 1.34, 16.45], [3.8, 8.05, 16.45], [0.0, 5.37, 16.45], [0.0, 2.2, 16.45], [3.8, 0.48, 16.45], [0.0, 8.53, 16.45], [3.8, 4.89, 16.45], [1.56, 0.0, 18.01], [2.24, 2.68, 18.01], [5.35, 2.68, 18.01], [6.03, 0.0, 18.01], [0.0, 4.03, 18.35], [3.8, 9.39, 18.35], [0.0, 9.39, 18.35], [3.8, 4.03, 18.35], [6.03, 8.05, 18.69], [5.35, 5.37, 18.69], [2.24, 5.37, 18.69], [1.56, 8.05, 18.69], [5.69, 1.39, 20.13], [1.91, 1.4, 20.15], [5.7, 6.69, 20.2], [1.9, 6.68, 20.21], [7.58, 2.71, 20.3], [3.81, 0.04, 20.24], [3.8, 7.56, 20.24], [7.59, 5.85, 20.29], [3.82, 3.18, 20.33], [7.56, 10.29, 20.27], [5.3, 5.38, 21.8], [6.03, 8.08, 21.77], [1.57, 8.09, 21.73], [2.26, 5.39, 21.8], [3.79, 9.27, 22.01], [7.57, 4.13, 22.23], [3.78, 4.09, 22.3], [0.01, 9.34, 22.09], [2.14, 2.78, 22.6], [1.61, 10.73, 22.48], [6.06, 10.71, 22.67], [5.4, 2.77, 22.78], [1.91, 6.72, 24.01], [5.61, 6.71, 23.97], [1.85, 1.3, 23.9], [5.77, 1.28, 24.07], [3.72, 8.3, 24.02], [7.55, 5.51, 23.99], [0.03, 2.07, 24.53], [3.78, 0.9, 24.37], [0.12, 8.51, 23.98], [3.73, 5.04, 24.17], [1.37, 0.03, 25.54], [6.16, 0.27, 26.0], [3.59, 9.73, 25.96], [0.09, 9.18, 25.87], [5.83, 8.26, 25.78], [1.81, 8.04, 26.15], [0.46, 6.2, 39.3], [5.27, 5.49, 38.16], [0.24, 3.68, 37.9], [6.73, 7.13, 38.01], [2.79, 4.56, 36.58], [0.26, 6.35, 36.33], [0.34, 3.61, 34.84], [5.37, 5.42, 34.85], [1.59, 5.4, 34.84], [0.34, 6.29, 33.27], [2.87, 4.5, 33.27], [5.4, 5.37, 31.72], [0.33, 3.62, 31.68], [6.64, 7.19, 31.72], [2.85, 4.57, 30.15], [0.26, 6.35, 30.03], [0.31, 3.76, 28.5], [5.32, 5.24, 28.75], [1.72, 5.38, 28.47], [3.04, 4.47, 27.07], [3.0, 9.78, 39.3], [0.21, 9.07, 38.16], [2.77, 7.25, 37.9], [1.67, 10.71, 38.01], [5.32, 8.14, 36.58], [2.79, 9.92, 36.33], [2.87, 7.18, 34.84], [0.3, 9.0, 34.85], [4.12, 8.98, 34.84], [2.87, 9.87, 33.27], [5.4, 8.08, 33.27], [0.33, 9.0, 31.72], [2.81, 7.2, 31.71], [1.61, 0.04, 31.68], [5.23, 8.12, 30.28], [2.86, 9.93, 29.92], [2.47, 7.33, 28.04], [0.18, 9.07, 28.8], [4.14, 8.92, 28.42], [5.57, 7.63, 27.58], [5.53, 2.62, 39.3], [2.74, 1.91, 38.16], [5.3, 0.1, 37.9], [4.2, 3.56, 38.01], [0.26, 0.98, 36.58], [5.33, 2.77, 36.33], [5.4, 0.03, 34.84], [2.83, 1.84, 34.85], [6.66, 1.82, 34.84], [5.4, 2.71, 33.27], [0.34, 0.92, 33.27], [2.86, 1.82, 31.67], [5.39, 0.06, 31.67], [4.12, 3.59, 31.71], [0.38, 0.99, 30.09], [5.35, 2.67, 30.01], [5.52, 0.15, 28.25], [2.86, 1.83, 28.45], [6.79, 1.85, 28.53], [0.25, 1.4, 26.72]], "relaxed_positions_A": [[5.9, 8.11, 6.79], [1.69, 8.11, 6.78], [3.79, 9.57, 6.99], [7.59, 9.23, 7.13], [1.48, 0.01, 7.34], [6.12, 0.01, 7.34], [1.92, 6.7, 8.76], [5.67, 6.7, 8.75], [1.8, 1.2, 8.95], [5.79, 1.2, 8.95], [3.79, 8.3, 8.81], [0.0, 5.51, 8.89], [0.0, 2.12, 8.88], [3.8, 0.72, 8.62], [0.0, 8.55, 8.94], [3.8, 5.18, 8.86], [1.58, 10.7, 10.45], [2.26, 2.7, 10.31], [5.34, 2.7, 10.31], [6.01, 10.7, 10.45], [7.59, 4.04, 10.61], [3.8, 9.26, 10.85], [7.59, 9.32, 10.84], [3.79, 4.1, 10.64], [6.01, 8.07, 11.12], [5.35, 5.36, 11.13], [2.24, 5.36, 11.13], [1.58, 8.07, 11.12], [5.69, 1.34, 12.66], [1.9, 1.34, 12.66], [5.69, 6.71, 12.66], [1.9, 6.71, 12.66], [7.59, 2.68, 12.66], [3.8, 10.74, 12.66], [3.8, 7.57, 12.66], [0.0, 5.85, 12.66], [3.8, 3.16, 12.66], [0.0, 10.26, 12.66], [5.35, 5.37, 14.21], [6.03, 8.05, 14.21], [1.56, 8.05, 14.21], [2.24, 5.37, 14.21], [3.8, 9.39, 14.55], [0.0, 4.03, 14.55], [3.8, 4.03, 14.55], [0.0, 9.39, 14.55], [2.24, 2.68, 14.89], [1.56, 10.74, 14.89], [6.03, 10.74, 14.89], [5.35, 2.68, 14.89], [1.9, 6.71, 16.45], [5.69, 6.71, 16.45], [1.9, 1.34, 16.45], [5.69, 1.34, 16.45], [3.8, 8.05, 16.45], [0.0, 5.37, 16.45], [0.0, 2.2, 16.45], [3.8, 0.48, 16.45], [0.0, 8.53, 16.45], [3.8, 4.89, 16.45], [1.56, 0.0, 18.01], [2.24, 2.68, 18.01], [5.35, 2.68, 18.01], [6.03, 0.0, 18.01], [0.0, 4.03, 18.35], [3.8, 9.39, 18.35], [0.0, 9.39, 18.35], [3.8, 4.03, 18.35], [6.03, 8.05, 18.69], [5.35, 5.37, 18.69], [2.24, 5.37, 18.69], [1.56, 8.05, 18.69], [5.67, 1.4, 20.23], [1.9, 1.4, 20.21], [5.7, 6.69, 20.24], [1.89, 6.68, 20.25], [7.57, 2.73, 20.28], [3.8, 0.04, 20.23], [3.8, 7.55, 20.22], [7.59, 5.84, 20.26], [3.81, 3.18, 20.29], [7.56, 10.31, 20.24], [5.28, 5.38, 21.83], [6.02, 8.08, 21.77], [1.56, 8.12, 21.67], [2.26, 5.41, 21.85], [3.77, 9.28, 22.06], [7.57, 4.09, 22.3], [3.77, 4.09, 22.3], [0.01, 9.33, 22.08], [2.16, 2.74, 22.47], [1.58, 10.76, 22.43], [6.05, 10.71, 22.59], [5.36, 2.71, 22.65], [1.9, 6.66, 24.21], [5.53, 6.63, 24.09], [1.87, 1.32, 23.87], [5.76, 1.27, 24.0], [3.65, 8.21, 23.99], [7.5, 5.54, 23.97], [0.02, 2.1, 24.2], [3.79, 0.68, 24.16], [0.15, 8.52, 23.94], [3.71, 4.86, 24.21], [1.38, 0.08, 25.47], [6.19, 0.34, 25.91], [3.57, 9.68, 25.94], [0.06, 9.27, 25.78], [5.83, 8.36, 25.7], [1.69, 8.12, 26.17], [0.5, 6.25, 39.25], [5.31, 5.54, 38.11], [0.28, 3.73, 37.85], [6.77, 7.18, 37.96], [2.82, 4.61, 36.53], [0.3, 6.4, 36.28], [0.37, 3.66, 34.79], [5.4, 5.47, 34.8], [1.63, 5.45, 34.79], [0.38, 6.34, 33.22], [2.91, 4.55, 33.22], [5.44, 5.43, 31.66], [0.38, 3.68, 31.62], [6.68, 7.24, 31.66], [2.9, 4.6, 30.05], [0.31, 6.39, 29.97], [0.37, 3.82, 28.35], [5.4, 5.25, 28.68], [1.77, 5.4, 28.38], [3.19, 4.52, 26.86], [3.03, 9.83, 39.25], [0.25, 9.12, 38.11], [2.81, 7.3, 37.85], [1.71, 10.76, 37.96], [5.35, 8.19, 36.53], [2.83, 9.97, 36.28], [2.9, 7.24, 34.79], [0.34, 9.05, 34.8], [4.16, 9.03, 34.79], [2.91, 9.92, 33.22], [5.44, 8.13, 33.22], [0.37, 9.05, 31.65], [2.86, 7.24, 31.64], [1.65, 0.09, 31.63], [5.28, 8.17, 30.21], [2.89, 9.97, 29.89], [2.55, 7.32, 28.01], [0.22, 9.14, 28.73], [4.19, 8.97, 28.38], [5.57, 7.65, 27.48], [5.56, 2.67, 39.25], [2.78, 1.96, 38.11], [5.34, 0.15, 37.85], [4.24, 3.61, 37.96], [0.29, 1.03, 36.53], [5.36, 2.82, 36.28], [5.44, 0.08, 34.79], [2.87, 1.89, 34.8], [6.69, 1.87, 34.79], [5.44, 2.76, 33.22], [0.38, 0.97, 33.22], [2.91, 1.87, 31.62], [5.42, 0.1, 31.63], [4.16, 3.65, 31.65], [0.41, 1.05, 30.04], [5.41, 2.73, 30.0], [5.52, 0.19, 28.26], [2.92, 1.89, 28.39], [6.79, 1.9, 28.51], [0.3, 1.39, 26.77]], "largest_force_eV_per_A": 0.073}, "notes_on_the_results": {"warnings": ["La₂Hf₂O₇'s bare levels, and so the dipole, are those of its partly filled plane, and may be far from a real surface's. So may the line-up, where the crystals hardly bond."]}, "run_times": ["structure search with the learned potential PET-MAD and D3 (170 atoms): 380 s on 16 vCPUs (Intel Xeon).", "r²SCAN+rVV10 potentials and edges of a bulk crystal in our DFT code (22 atoms): 9 s on 16 vCPUs (AMD EPYC).", "HSE06 band edges of a bulk crystal in our DFT code (22 atoms): 20 s on 60 vCPUs (AMD EPYC).", "r²SCAN+rVV10 relaxation of a slab in our DFT code, 3 runs (60 to 170 atoms): 92 to 1,029 s each on 16 vCPUs (AMD EPYC).", "r²SCAN+rVV10 single point of a slab in our DFT code (170 atoms): 272 s on 60 vCPUs (AMD EPYC).", "r²SCAN+rVV10 single point of a slab in our DFT code, 2 runs (60 to 110 atoms): 71 to 160 s each on 16 vCPUs (AMD EPYC)."]}